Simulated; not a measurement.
{"material": "R-3 MgPdF₆(01-12) on Fdd2 PtF₄(010)", "family": "junctions of semiconductors and insulators", "design": {"substrate": "PtF4", "film": "MgPdF6", "fit": 1}, "method": "One abrupt interface between two stoichiometric slabs in vacuum, at 0 K, with the film strained to the substrate. Indices are on the axes of each space group's standard setting. Each crystal was relaxed beforehand in r²SCAN+rVV10 in VASP. The learned potential PET-MAD ranked its faces and endings, and with D3 chose the arrangement, and but for magnetic metals and some other magnets set the film's thinning and inner displacements and each slab's far face, which DFT holds as they are. r²SCAN+rVV10 in our DFT code (PAW, 480 eV, dipole correction) relaxed up to 6 Å on each side of the interface, and the same atoms of each slab alone, for up to three pairs of endings. The values are those of the pair with the highest work of separation less the cost of its two cuts, which is the potential's less what the bare slabs gain in DFT. Band edges are those of the unstrained bulk crystals in HSE06, plus any spin–orbit shift from r²SCAN in VASP, lined up by the atoms' potentials in each slab's middle, and followed to the interface along any field there.", "check_against_measurements": {"summary": "The valence offsets were compared with published measurements on 103 pairs, whatever face was measured, and the conduction offsets on 40, many of them derived from measured gaps. They were 0.91 and 0.93 eV off (root mean square). Half of the valence offsets were within 0.38 eV, but 19 missed by over 1 eV, and the worst by 3.9 eV. Sorted afterwards, those with a face that is said to be made neutral by a partly filled plane, or with a warning of a field, did no better than predicting no change, and those with a gap of over 6 eV were about 1.2 eV off. The work and the dipole are unchecked. About a fifth of the library was added after this comparison: most of its magnets, ordered alloys and semimetals, every crystal of over 24 atoms, and those with Pr, Nd or a noble gas.", "properties": {"valence offset": {"bar": "missed, with a mean error in a change of 0.92 eV, against a bar of 0.35 and 1.76 for predicting no change", "least_change_taken_as_resolved": "0.95 eV"}, "conduction offset": {"bar": "missed, with a mean error in a change of 0.70 eV, against a bar of 0.35 and 1.42 for predicting no change", "least_change_taken_as_resolved": "0.95 eV"}}}, "known_limit": "Our DFT code often warns that a k-mesh, which is shifted off Γ, lacks the crystal's symmetry. For 107 bulk crystals with that warning, the HSE06 gaps were within 0.1 eV of VASP's. Its effect on the slabs is untested.", "warnings": ["Nothing tests how far the two crystals would react in time, or whether this interface could be grown. Other faces, endings or oxygen contents can give very different values."], "caution": "Some of these results are doubtful; see the notes after them.", "substrate": {"formula": "PtF4", "space_group": "Fdd2", "lattice_lengths_A": [9.236, 9.595, 5.534], "face": "(010)", "cells_in_the_ending": 1, "outer_planes_before_relaxing": "F, F at 0.8 Å, Pt at 1.6 Å, F₂ at 2.4 Å (the cut goes through a plane of F₂, and leaves it partly filled, with F)", "on_the_relaxed_bare_face": "each element's outermost atom lies at a depth of 0.0 Å for F and 1.4 Å for Pt", "hse06_gap_eV": 3.3, "r2scan_rvv10_gap_without_spin_orbit_coupling_eV": 1.82, "spin_orbit_coupling_included": true, "bare_ionisation_energy_eV": 11.69, "bare_electron_affinity_eV": 8.39}, "film": {"formula": "MgPdF6", "space_group": "R-3", "lattice_lengths_A": [4.859, 4.859, 13.521], "face": "(01-12)", "cells_in_the_ending": 1, "outer_planes_before_relaxing": "F, F₂ at 1.2 Å, MgPd at 1.8 Å, F₂ at 2.3 Å (the cut goes through a plane of F₂, and leaves it partly filled, with F)", "on_the_relaxed_bare_face": "each element's outermost atom lies at a depth of 0.0 Å for F, 1.7 Å for Pd and 1.9 Å for Mg", "note": "The lattice lengths are the unstrained crystal's, and the bare levels the strained film's.", "hse06_gap_eV": 4.24, "r2scan_rvv10_gap_without_spin_orbit_coupling_eV": 2.47, "spin_orbit_coupling_included": true, "bare_ionisation_energy_eV": 10.99, "bare_electron_affinity_eV": 6.75}, "fit": "2 cells of MgPdF₆(01-12) on 2 of PtF₄(010), with [01-1-1] along [101], in 51.1 Å² and 176 atoms; the film is strained by +2.0% and −2.9% in the plane and +0.1% along its normal", "values": {"valence_offset_eV": -1.84, "conduction_offset_eV": -0.91, "work_of_separation_J_per_m2": 0.46, "shortest_distance_across_A": 1.94, "interface_dipole_eV": -2.55, "alignment": "staggered (type II), with the lower conduction edge in MgPdF₆ and the higher valence edge in PtF₄"}, "standard_errors": {}, "definitions": {"valence_offset_eV": "The film's valence edge less the substrate's.", "conduction_offset_eV": "The film's conduction edge less the substrate's.", "work_of_separation_J_per_m2": "The energy to part the interface into two relaxed slabs, with the film still strained.", "shortest_distance_across_A": "The shortest distance between an atom of the substrate and one of the film.", "interface_dipole_eV": "How far joining raises the film's levels against the substrate's, from where a common vacuum level puts them."}, "search": ["the learned potential PET-MAD, with D3's dispersion, relaxed 32 placings, and has a work of separation of 0.47 J/m² for this one", "PtF₄ ends, before relaxing and in one cell of its face, in F, F at 0.8 Å, Pt at 1.6 Å, F₂ at 2.4 Å (the cut goes through a plane of F₂, and leaves it partly filled, with F)", "MgPdF₆ ends, before relaxing and in one cell of its face, in F, F₂ at 1.2 Å, MgPd at 1.8 Å, F₂ at 2.3 Å (the cut goes through a plane of F₂, and leaves it partly filled, with F)"], "other_endings": [], "bonding": "shortest distance across 1.94 Å (Mg–F, the film's atom first); contacts within 1.17 times their covalent radii and 0.7 Å of both atoms' shortest: Mg–F 3.9 per nm² at 1.94–2.06 Å, F–Pt 3.9 per nm² at 1.98–2.06 Å", "structure": {"cell_A": [[5.383, 0.0, 0.0], [-0.305, 9.494, 0.0], [0.0, 0.0, 56.0]], "symbols": "F F Pt F F F F Pt F F F F Pt F F F F Pt F F F F Pt F F F F Pt F F F F Pt F F F F Pt F F F F Pt F F F F Pt F F F F Pt F F F F Pt F F F F Pt F F F F Pt F F F F Pt F F F F Pt F F F F F Mg Pd F F F F F F Mg Pd F F F F F F Mg Pd F F F F F F Mg Pd F F F F F F Mg Pd F F F F F F Mg Pd F F F F F F Mg Pd F F F F F F Mg Pd F F F F F F Mg Pd F F F F F F Mg Pd F F F F F F Mg Pd F F F F F F Mg Pd F F F", "substrate_atoms": 80, "positions_from_the_learned_potential_A": [[1.55, 4.85, 7.25], [4.12, 4.85, 7.94], [5.35, 0.37, 8.84], [2.27, 3.35, 9.38], [3.58, 0.85, 9.72], [0.95, 0.81, 10.53], [4.91, 3.16, 10.37], [2.67, 0.05, 11.27], [1.45, 4.2, 11.99], [2.9, 1.87, 12.13], [4.18, 4.22, 12.85], [0.17, 1.86, 12.9], [3.95, 2.4, 13.71], [3.62, 0.72, 14.51], [2.21, 3.08, 14.52], [4.9, 3.08, 15.29], [0.93, 0.72, 15.3], [1.25, 2.4, 16.1], [2.89, 1.89, 16.91], [1.48, 4.25, 16.92], [0.21, 1.87, 17.69], [4.16, 4.26, 17.7], [5.37, 0.03, 18.5], [2.2, 3.09, 19.31], [3.63, 0.7, 19.32], [0.94, 0.7, 20.09], [4.89, 3.09, 20.1], [2.68, 0.03, 20.9], [1.44, 4.21, 21.69], [2.8, 1.84, 21.82], [4.12, 4.23, 22.45], [0.07, 1.87, 22.34], [3.94, 2.39, 23.33], [3.8, 0.73, 24.17], [2.44, 3.06, 24.54], [5.06, 3.11, 24.73], [1.21, 0.73, 24.58], [1.08, 2.17, 25.77], [2.49, 1.54, 26.9], [5.01, 1.41, 26.69], [4.39, 0.1, 7.25], [1.58, 0.1, 7.94], [2.5, 5.12, 8.84], [4.81, 8.1, 9.38], [0.74, 5.59, 9.72], [3.49, 5.56, 10.53], [2.07, 7.91, 10.37], [5.21, 4.8, 11.27], [3.99, 8.95, 11.99], [0.06, 6.62, 12.13], [1.34, 8.97, 12.85], [2.71, 6.61, 12.9], [1.1, 7.15, 13.71], [0.78, 5.47, 14.51], [4.75, 7.82, 14.52], [2.06, 7.82, 15.29], [3.47, 5.47, 15.3], [3.79, 7.15, 16.1], [0.04, 6.64, 16.91], [4.02, 9.0, 16.92], [2.75, 6.62, 17.69], [1.31, 9.01, 17.7], [2.52, 4.77, 18.5], [4.74, 7.84, 19.31], [0.79, 5.45, 19.32], [3.48, 5.45, 20.09], [2.05, 7.84, 20.1], [5.22, 4.77, 20.9], [3.98, 8.98, 21.7], [0.13, 6.59, 21.78], [1.37, 8.95, 22.48], [2.83, 6.62, 22.39], [1.26, 7.1, 23.31], [0.94, 5.41, 24.05], [5.0, 7.71, 24.26], [2.31, 7.82, 24.85], [3.4, 5.48, 24.7], [3.96, 6.93, 25.75], [-0.01, 5.93, 26.46], [2.73, 6.41, 27.12], [0.24, 6.68, 48.75], [4.64, 9.18, 47.63], [2.22, 0.39, 47.56], [3.05, 8.42, 46.83], [0.56, 1.22, 47.04], [4.11, 6.77, 46.54], [1.39, 7.5, 46.48], [0.76, 0.5, 45.22], [3.21, 9.13, 45.06], [2.5, 6.79, 43.94], [5.11, 7.56, 43.88], [0.97, 1.2, 43.38], [3.44, 8.34, 43.33], [1.76, 9.1, 42.82], [4.67, 0.41, 42.76], [3.67, 7.61, 41.58], [1.02, 6.69, 41.52], [0.17, 9.14, 40.33], [3.08, 0.45, 40.28], [3.87, 8.34, 39.76], [1.41, 1.22, 39.76], [4.96, 6.73, 39.24], [2.19, 7.53, 39.19], [1.64, 0.49, 38.0], [4.07, 9.06, 37.94], [3.37, 6.77, 36.76], [0.6, 7.57, 36.71], [1.84, 1.22, 36.18], [4.31, 8.34, 36.18], [2.63, 9.1, 35.66], [0.16, 0.41, 35.61], [4.54, 7.61, 34.43], [1.89, 6.69, 34.36], [1.04, 9.14, 33.18], [3.95, 0.45, 33.13], [4.74, 8.33, 32.62], [2.28, 1.22, 32.6], [0.45, 6.73, 32.06], [3.06, 7.52, 32.0], [2.55, 0.54, 30.83], [5.04, 9.03, 30.75], [4.2, 6.89, 29.5], [1.42, 7.7, 29.27], [2.66, 1.35, 29.02], [5.08, 8.48, 28.93], [3.35, 9.22, 28.58], [0.97, 0.56, 28.54], [4.93, 8.28, 26.94], [0.39, 1.94, 48.75], [4.79, 4.43, 47.63], [2.07, 5.14, 47.56], [3.2, 3.68, 46.83], [0.4, 5.96, 47.04], [4.26, 2.03, 46.54], [1.54, 2.75, 46.48], [0.6, 5.24, 45.22], [3.36, 4.38, 45.06], [2.65, 2.04, 43.94], [5.26, 2.82, 43.88], [0.82, 5.95, 43.38], [3.59, 3.59, 43.33], [1.91, 4.35, 42.82], [4.52, 5.15, 42.76], [3.82, 2.86, 41.58], [1.17, 1.94, 41.52], [0.32, 4.4, 40.33], [2.93, 5.2, 40.28], [4.02, 3.59, 39.76], [1.25, 5.96, 39.76], [5.12, 1.98, 39.24], [2.34, 2.78, 39.19], [1.49, 5.23, 38.0], [4.23, 4.32, 37.94], [3.53, 2.02, 36.76], [0.75, 2.82, 36.71], [1.69, 5.96, 36.18], [4.46, 3.59, 36.18], [2.78, 4.35, 35.66], [0.01, 5.15, 35.61], [4.69, 2.86, 34.43], [2.05, 1.94, 34.36], [1.2, 4.4, 33.18], [3.8, 5.2, 33.13], [4.89, 3.58, 32.63], [2.13, 5.97, 32.61], [0.61, 2.0, 32.05], [3.21, 2.78, 32.02], [2.36, 5.26, 30.85], [4.93, 4.25, 30.73], [4.43, 2.1, 29.31], [1.68, 2.97, 29.53], [2.57, 6.03, 29.06], [-0.0, 3.72, 28.96], [3.69, 4.44, 28.39], [0.82, 5.39, 28.73], [0.81, 3.63, 27.1]], "relaxed_positions_A": [[1.55, 4.85, 7.25], [4.12, 4.85, 7.94], [5.35, 0.37, 8.84], [2.27, 3.35, 9.38], [3.58, 0.85, 9.72], [0.95, 0.81, 10.53], [4.91, 3.16, 10.37], [2.67, 0.05, 11.27], [1.45, 4.2, 11.99], [2.9, 1.87, 12.13], [4.18, 4.22, 12.85], [0.17, 1.86, 12.9], [3.95, 2.4, 13.71], [3.62, 0.72, 14.51], [2.21, 3.08, 14.52], [4.9, 3.08, 15.29], [0.93, 0.72, 15.3], [1.25, 2.4, 16.1], [2.89, 1.89, 16.91], [1.48, 4.25, 16.92], [0.21, 1.87, 17.69], [4.16, 4.26, 17.7], [5.37, 0.03, 18.5], [2.2, 3.09, 19.31], [3.63, 0.7, 19.32], [0.94, 0.7, 20.09], [4.89, 3.09, 20.1], [2.68, 0.03, 20.9], [1.44, 4.23, 21.7], [2.8, 1.84, 21.81], [4.11, 4.23, 22.44], [0.07, 1.92, 22.36], [3.92, 2.4, 23.32], [3.78, 0.75, 24.2], [2.39, 3.06, 24.53], [5.02, 3.14, 24.76], [1.15, 0.76, 24.57], [1.04, 2.2, 25.77], [2.47, 1.54, 26.89], [5.0, 1.48, 26.75], [4.39, 0.1, 7.25], [1.58, 0.1, 7.94], [2.5, 5.12, 8.84], [4.81, 8.1, 9.38], [0.74, 5.59, 9.72], [3.49, 5.56, 10.53], [2.07, 7.91, 10.37], [5.21, 4.8, 11.27], [3.99, 8.95, 11.99], [0.06, 6.62, 12.13], [1.34, 8.97, 12.85], [2.71, 6.61, 12.9], [1.1, 7.15, 13.71], [0.78, 5.47, 14.51], [4.75, 7.82, 14.52], [2.06, 7.82, 15.29], [3.47, 5.47, 15.3], [3.79, 7.15, 16.1], [0.04, 6.64, 16.91], [4.02, 9.0, 16.92], [2.75, 6.62, 17.69], [1.31, 9.01, 17.7], [2.52, 4.77, 18.5], [4.74, 7.84, 19.31], [0.79, 5.45, 19.32], [3.48, 5.45, 20.09], [2.05, 7.84, 20.1], [5.22, 4.77, 20.9], [3.99, 9.02, 21.71], [0.13, 6.59, 21.78], [1.39, 8.94, 22.49], [2.83, 6.63, 22.39], [1.27, 7.1, 23.3], [0.9, 5.42, 24.07], [4.99, 7.71, 24.26], [2.32, 7.83, 24.85], [3.39, 5.49, 24.67], [3.95, 6.92, 25.73], [-0.04, 5.93, 26.48], [2.72, 6.39, 27.1], [0.25, 6.67, 48.72], [4.65, 9.16, 47.59], [2.24, 0.37, 47.52], [3.06, 8.41, 46.8], [0.57, 1.2, 47.01], [4.12, 6.76, 46.5], [1.4, 7.48, 46.44], [0.77, 0.48, 45.19], [3.22, 9.11, 45.02], [2.51, 6.77, 43.91], [5.12, 7.55, 43.84], [0.98, 1.19, 43.34], [3.45, 8.32, 43.29], [1.77, 9.08, 42.78], [4.68, 0.39, 42.73], [3.68, 7.59, 41.54], [1.03, 6.67, 41.48], [0.18, 9.13, 40.3], [3.09, 0.43, 40.25], [3.88, 8.32, 39.72], [1.42, 1.2, 39.72], [4.97, 6.71, 39.2], [2.2, 7.51, 39.15], [1.65, 0.47, 37.97], [4.09, 9.05, 37.9], [3.39, 6.75, 36.72], [0.61, 7.55, 36.67], [1.86, 1.2, 36.15], [4.32, 8.32, 36.15], [2.64, 9.08, 35.63], [0.17, 0.39, 35.57], [4.55, 7.59, 34.39], [1.91, 6.67, 34.33], [1.06, 9.13, 33.14], [3.97, 0.43, 33.09], [4.75, 8.32, 32.57], [2.29, 1.2, 32.57], [0.47, 6.71, 32.04], [3.06, 7.51, 31.98], [2.55, 0.54, 30.8], [5.05, 8.99, 30.73], [4.18, 6.87, 29.45], [1.41, 7.68, 29.24], [2.68, 1.34, 28.93], [5.07, 8.46, 28.9], [3.35, 9.19, 28.57], [0.97, 0.53, 28.53], [4.94, 8.28, 26.92], [0.41, 1.92, 48.72], [4.8, 4.42, 47.59], [2.08, 5.12, 47.52], [3.22, 3.66, 46.8], [0.42, 5.95, 47.01], [4.27, 2.01, 46.5], [1.56, 2.73, 46.44], [0.62, 5.23, 45.19], [3.38, 4.36, 45.02], [2.66, 2.03, 43.91], [5.27, 2.8, 43.84], [0.83, 5.93, 43.34], [3.6, 3.58, 43.29], [1.92, 4.34, 42.78], [4.53, 5.14, 42.73], [3.83, 2.84, 41.54], [1.19, 1.93, 41.48], [0.33, 4.38, 40.3], [2.94, 5.18, 40.25], [4.03, 3.57, 39.72], [1.27, 5.95, 39.72], [5.13, 1.96, 39.2], [2.35, 2.76, 39.15], [1.5, 5.22, 37.97], [4.24, 4.3, 37.9], [3.54, 2.01, 36.72], [0.76, 2.81, 36.67], [1.7, 5.95, 36.15], [4.47, 3.57, 36.15], [2.8, 4.34, 35.63], [0.02, 5.14, 35.57], [4.7, 2.84, 34.39], [2.06, 1.93, 34.33], [1.21, 4.38, 33.14], [3.81, 5.18, 33.09], [4.9, 3.56, 32.58], [2.14, 5.95, 32.57], [0.62, 1.98, 32.04], [3.21, 2.76, 31.99], [2.37, 5.24, 30.83], [4.93, 4.22, 30.72], [4.44, 2.06, 29.31], [1.68, 2.94, 29.51], [2.57, 6.0, 29.0], [-0.01, 3.69, 28.93], [3.69, 4.41, 28.38], [0.79, 5.38, 28.76], [0.85, 3.65, 27.09]], "largest_force_eV_per_A": 0.239}, "notes_on_the_results": {"warnings": ["Alone, the slab of PtF₄ has states deep in its gap, as a face that isn't fully reconstructed does. Its bare levels, the dipole and the work may therefore be far from a real surface's, and so may the line-up where the crystals hardly bond.", "MgPdF₆'s bare levels, and so the dipole, are those of its partly filled plane, and may be far from a real surface's. So may the line-up, where the crystals hardly bond.", "Alone, the slab of PtF₄ has rearranged, moving an atom of F by 1.9 Å. Its bare levels are that slab's, and the work is measured against it."]}, "run_times": ["structure search with the learned potential PET-MAD and D3 (176 atoms): 1,020 s on 16 vCPUs (AMD EPYC).", "r²SCAN+rVV10 potentials and edges of a bulk crystal in our DFT code, 2 runs (8 to 10 atoms): 12 to 14 s each on 16 vCPUs (AMD EPYC, Intel Xeon).", "HSE06 band edges of a bulk crystal in our DFT code, 2 runs (8 to 10 atoms): 19 to 21 s each on 16 vCPUs (AMD EPYC, Intel Xeon).", "r²SCAN+rVV10 relaxation of a slab in our DFT code, 3 runs (80 to 176 atoms): 91 to 593 s each on 16 vCPUs (AMD EPYC).", "r²SCAN+rVV10 single point of a slab in our DFT code, 3 runs (80 to 176 atoms): 27 to 126 s each on 16 vCPUs (AMD EPYC, Intel Xeon)."]}